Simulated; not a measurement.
{"material": "F-43m CuCl(110) on Fm-3m MgO(100)", "family": "junctions of semiconductors and insulators", "design": {"substrate": "MgO", "film": "CuCl", "fit": 1}, "method": "One abrupt interface between two stoichiometric slabs in vacuum, at 0 K, with the film strained to the substrate. Indices are on the axes of each space group's standard setting. Each crystal was relaxed beforehand in r²SCAN+rVV10 in VASP. The learned potential PET-MAD ranked its faces and endings, and with D3 chose the arrangement, and but for magnetic metals and some other magnets set the film's thinning and inner displacements and each slab's far face, which DFT holds as they are. r²SCAN+rVV10 in our DFT code (PAW, 480 eV, dipole correction) relaxed up to 6 Å on each side of the interface, and the same atoms of each slab alone, for up to three pairs of endings. The values are those of the pair with the highest work of separation less the cost of its two cuts, which is the potential's less what the bare slabs gain in DFT. Band edges are those of the unstrained bulk crystals in HSE06, plus any spin–orbit shift from r²SCAN in VASP, lined up by the atoms' potentials in each slab's middle, and followed to the interface along any field there.", "check_against_measurements": {"summary": "The valence offsets were compared with published measurements on 103 pairs, whatever face was measured, and the conduction offsets on 40, many of them derived from measured gaps. They were 0.91 and 0.93 eV off (root mean square). Half of the valence offsets were within 0.38 eV, but 19 missed by over 1 eV, and the worst by 3.9 eV. Sorted afterwards, those with a face that is said to be made neutral by a partly filled plane, or with a warning of a field, did no better than predicting no change, and those with a gap of over 6 eV were about 1.2 eV off. The work and the dipole are unchecked. About a fifth of the library was added after this comparison: most of its magnets, ordered alloys and semimetals, every crystal of over 24 atoms, and those with Pr, Nd or a noble gas.", "properties": {"valence offset": {"bar": "missed, with a mean error in a change of 0.92 eV, against a bar of 0.35 and 1.76 for predicting no change", "least_change_taken_as_resolved": "0.95 eV"}, "conduction offset": {"bar": "missed, with a mean error in a change of 0.70 eV, against a bar of 0.35 and 1.42 for predicting no change", "least_change_taken_as_resolved": "0.95 eV"}}}, "known_limit": "Our DFT code often warns that a k-mesh, which is shifted off Γ, lacks the crystal's symmetry. For 107 bulk crystals with that warning, the HSE06 gaps were within 0.1 eV of VASP's. Its effect on the slabs is untested.", "warnings": ["Nothing tests how far the two crystals would react in time, or whether this interface could be grown. Other faces, endings or oxygen contents can give very different values."], "substrate": {"formula": "MgO", "space_group": "Fm-3m", "lattice_lengths_A": [4.185, 4.185, 4.185], "face": "(100)", "cells_in_the_ending": 1, "outer_planes_before_relaxing": "MgO, MgO at 2.1 Å", "on_the_relaxed_bare_face": "each element's outermost atom lies at a depth of 0.0 Å for O and 0.0 Å for Mg", "hse06_gap_eV": 6.69, "r2scan_rvv10_gap_without_spin_orbit_coupling_eV": 5.78, "spin_orbit_coupling_included": false, "bare_ionisation_energy_eV": 6.3, "bare_electron_affinity_eV": -0.39}, "film": {"formula": "CuCl", "space_group": "F-43m", "lattice_lengths_A": [5.329, 5.329, 5.329], "face": "(110)", "cells_in_the_ending": 1, "outer_planes_before_relaxing": "CuCl, CuCl at 1.9 Å", "on_the_relaxed_bare_face": "each element's outermost atom lies at a depth of 0.0 Å for Cl and 1.1 Å for Cu", "note": "The lattice lengths are the unstrained crystal's, and the bare levels the strained film's.", "hse06_gap_eV": 2.36, "r2scan_rvv10_gap_without_spin_orbit_coupling_eV": 0.94, "spin_orbit_coupling_included": true, "bare_ionisation_energy_eV": 5.84, "bare_electron_affinity_eV": 3.48}, "fit": "4 cells of CuCl(110) on 9 of MgO(100), with [1-11] along [011], in 78.8 Å² and 258 atoms; the film is strained by +2.0% and −3.8% in the plane and +0.9% along its normal", "values": {"valence_offset_eV": 0.47, "conduction_offset_eV": -3.86, "work_of_separation_J_per_m2": 0.25, "shortest_distance_across_A": 2.91, "interface_dipole_eV": 0.01, "alignment": "straddling (type I), with the lower conduction edge in CuCl and the higher valence edge in CuCl"}, "standard_errors": {}, "definitions": {"valence_offset_eV": "The film's valence edge less the substrate's.", "conduction_offset_eV": "The film's conduction edge less the substrate's.", "work_of_separation_J_per_m2": "The energy to part the interface into two relaxed slabs, with the film still strained.", "shortest_distance_across_A": "The shortest distance between an atom of the substrate and one of the film.", "interface_dipole_eV": "How far joining raises the film's levels against the substrate's, from where a common vacuum level puts them."}, "search": ["the learned potential PET-MAD, with D3's dispersion, relaxed 32 placings, and has a work of separation of 0.48 J/m² for this one", "MgO ends, before relaxing and in one cell of its face, in MgO, MgO at 2.1 Å", "CuCl ends, before relaxing and in one cell of its face, in CuCl, CuCl at 1.9 Å"], "other_endings": [], "bonding": "shortest distance across 2.91 Å (Cl–Mg, the film's atom first); contacts within 1.17 times their covalent radii and 0.7 Å of both atoms' shortest: none", "structure": {"cell_A": [[-8.877, 0.0, 0.0], [-2.959, -8.877, 0.0], [0.0, 0.0, 56.0]], "symbols": "Mg O Mg O Mg O Mg O Mg O Mg O Mg O Mg O Mg O Mg O Mg O Mg O Mg O Mg O Mg O Mg O Mg O Mg O Mg O Mg O Mg O Mg O Mg O Mg O Mg O Mg O Mg O Mg O Mg O Mg O Mg O Mg O Mg O Mg O Mg O Mg O Mg O Mg O Mg O Mg O Mg O Mg O Mg O Mg O Mg O Mg O Mg O Mg O Mg O Mg O Mg O Mg O Mg O Mg O Mg O Mg O Mg O Mg O Mg O Mg O Mg O Mg O Mg O Mg O Mg O Mg O Mg O Mg O Mg O Mg O Mg O Mg O Mg O Mg O Mg O Mg O Mg O Mg O Mg O Mg O Mg O Cu Cl Cu Cl Cu Cl Cu Cl Cu Cl Cu Cl Cu Cl Cu Cl Cu Cl Cu Cl Cu Cl Cu Cl Cu Cl Cu Cl Cu Cl Cu Cl Cu Cl Cu Cl Cu Cl Cu Cl Cu Cl Cu Cl Cu Cl Cu Cl Cu Cl Cu Cl Cu Cl Cu Cl Cu Cl Cu Cl Cu Cl Cu Cl Cu Cl Cu Cl Cu Cl Cu Cl Cu Cl Cu Cl Cu Cl Cu Cl Cu Cl Cu Cl Cu Cl Cu Cl Cu Cl Cu Cl Cu Cl Cu Cl", "substrate_atoms": 162, "positions_from_the_learned_potential_A": [[-8.88, -5.92, 7.57], [-7.4, -4.44, 7.55], [-7.4, -4.44, 9.66], [-8.88, -5.92, 9.68], [-5.92, -2.96, 11.75], [-7.4, -4.44, 11.77], [-7.4, -4.44, 13.85], [-8.88, -2.96, 13.85], [-8.88, -5.92, 15.95], [-7.4, -4.44, 15.95], [-7.4, -4.44, 18.04], [-5.92, -5.92, 18.04], [-8.88, -5.92, 20.15], [-7.4, -4.44, 20.11], [-7.4, -4.44, 22.25], [-8.88, -5.92, 22.2], [-8.87, -5.92, 24.32], [-7.39, -4.44, 24.31], [-8.88, -2.96, 7.57], [-7.4, -1.48, 7.55], [-7.4, -1.48, 9.66], [-8.88, -2.96, 9.68], [-5.92, -0.0, 11.75], [-7.4, -1.48, 11.77], [-7.4, -1.48, 13.85], [-8.88, -0.0, 13.85], [-8.88, -2.96, 15.95], [-7.4, -1.48, 15.95], [-7.4, -1.48, 18.04], [-5.92, -2.96, 18.04], [-8.88, -2.96, 20.15], [-7.4, -1.48, 20.11], [-7.4, -1.48, 22.24], [-8.88, -2.96, 22.21], [-8.88, -2.96, 24.37], [-7.4, -1.48, 24.29], [-5.92, -5.92, 7.57], [-4.44, -4.44, 7.55], [-4.44, -4.44, 9.66], [-5.92, -5.92, 9.68], [-2.96, -2.96, 11.75], [-4.44, -4.44, 11.77], [-4.44, -4.44, 13.85], [-5.92, -2.96, 13.85], [-5.92, -5.92, 15.95], [-4.44, -4.44, 15.95], [-4.44, -4.44, 18.04], [-2.96, -5.92, 18.04], [-5.92, -5.92, 20.15], [-4.44, -4.44, 20.11], [-4.44, -4.44, 22.25], [-5.92, -5.92, 22.2], [-5.92, -5.92, 24.32], [-4.45, -4.43, 24.32], [-5.92, -2.96, 7.57], [-4.44, -1.48, 7.55], [-4.44, -1.48, 9.66], [-5.92, -2.96, 9.68], [-2.96, -0.0, 11.75], [-4.44, -1.48, 11.77], [-4.44, -1.48, 13.85], [-5.92, -0.0, 13.85], [-5.92, -2.96, 15.95], [-4.44, -1.48, 15.95], [-4.44, -1.48, 18.04], [-2.96, -2.96, 18.04], [-5.92, -2.96, 20.15], [-4.44, -1.48, 20.11], [-4.44, -1.47, 22.24], [-5.92, -2.96, 22.2], [-5.92, -2.95, 24.33], [-4.43, -1.48, 24.3], [-5.92, -0.0, 7.57], [-7.4, -7.4, 7.55], [-7.4, -7.4, 9.66], [-5.92, -0.0, 9.68], [-5.92, -5.92, 11.75], [-7.4, -7.4, 11.77], [-7.4, -7.4, 13.85], [-8.88, -5.92, 13.85], [-5.92, -0.0, 15.95], [-7.4, -7.4, 15.95], [-7.4, -7.4, 18.04], [-2.96, -0.0, 18.04], [-8.88, -8.88, 20.15], [-7.4, -7.4, 20.11], [-7.4, -7.4, 22.25], [-5.92, -0.0, 22.2], [-5.92, -0.01, 24.35], [-7.41, -7.39, 24.3], [-2.96, -5.92, 7.57], [-1.48, -4.44, 7.55], [-1.48, -4.44, 9.66], [-2.96, -5.92, 9.68], [-8.88, -2.96, 11.75], [-1.48, -4.44, 11.77], [-1.48, -4.44, 13.85], [-2.96, -2.96, 13.85], [-2.96, -5.92, 15.95], [-1.48, -4.44, 15.95], [-1.48, -4.44, 18.04], [-8.88, -5.92, 18.04], [-2.96, -5.92, 20.15], [-10.36, -4.44, 20.11], [-1.48, -4.44, 22.25], [-2.96, -5.92, 22.21], [-2.96, -5.92, 24.38], [-10.36, -4.44, 24.3], [-2.96, -2.96, 7.57], [-1.48, -1.48, 7.55], [-1.48, -1.48, 9.66], [-2.96, -2.96, 9.68], [-0.0, -0.0, 11.75], [-1.48, -1.48, 11.77], [-1.48, -1.48, 13.85], [-2.96, -0.0, 13.85], [-2.96, -2.96, 15.95], [-1.48, -1.48, 15.95], [-1.48, -1.48, 18.04], [-8.88, -2.96, 18.04], [-2.96, -2.96, 20.15], [-1.48, -1.48, 20.11], [-1.48, -1.48, 22.25], [-2.96, -2.96, 22.2], [-2.96, -2.96, 24.32], [-1.48, -1.48, 24.33], [-2.96, -0.0, 7.57], [-4.44, -7.4, 7.55], [-4.44, -7.4, 9.66], [-2.96, -0.0, 9.68], [-2.96, -5.92, 11.75], [-4.44, -7.4, 11.77], [-4.44, -7.4, 13.85], [-5.92, -5.92, 13.85], [-2.96, -0.0, 15.95], [-4.44, -7.4, 15.95], [-4.44, -7.4, 18.04], [-0.0, -0.0, 18.04], [-5.92, -8.88, 20.15], [-4.44, -7.4, 20.11], [-4.44, -7.39, 22.25], [-5.92, -8.88, 22.2], [-5.91, -8.87, 24.36], [-4.43, -7.39, 24.3], [-0.0, -0.0, 7.57], [-10.36, -7.4, 7.55], [-10.36, -7.4, 9.66], [-0.0, -0.0, 9.68], [-8.88, -5.92, 11.75], [-10.36, -7.4, 11.77], [-10.36, -7.4, 13.85], [-2.96, -5.92, 13.85], [0.0, 0.0, 15.95], [-10.36, -7.4, 15.95], [-10.36, -7.4, 18.04], [-8.88, -8.88, 18.04], [-8.88, -0.0, 20.15], [-10.36, -7.4, 20.11], [-10.36, -7.4, 22.25], [-11.83, -8.88, 22.2], [-8.87, -0.0, 24.31], [-10.35, -7.41, 24.32], [-3.95, -4.23, 47.37], [-5.94, -4.7, 48.45], [-3.46, -8.5, 46.38], [-2.97, -5.96, 46.27], [-3.71, -4.43, 44.82], [-5.99, -4.54, 44.24], [-3.77, -7.66, 42.54], [-3.13, -5.46, 42.54], [-3.77, -4.33, 40.63], [-6.09, -4.35, 40.64], [-3.77, -7.66, 38.73], [-3.13, -5.46, 38.73], [-3.77, -4.33, 36.83], [-6.09, -4.35, 36.83], [-3.77, -7.66, 34.93], [-3.13, -5.46, 34.93], [-3.77, -4.33, 33.03], [-6.09, -4.35, 33.03], [-3.7, -7.79, 30.83], [-3.04, -5.65, 31.32], [-3.47, -5.08, 29.2], [-5.91, -4.84, 29.25], [-3.96, -7.5, 28.32], [-2.91, -5.85, 27.15], [-0.99, -2.02, 47.37], [-2.99, -2.48, 48.45], [-9.38, -6.29, 46.38], [-8.88, -3.74, 46.27], [-0.75, -2.21, 44.82], [-3.03, -2.32, 44.24], [-9.69, -5.44, 42.54], [-9.05, -3.24, 42.54], [-0.81, -2.11, 40.63], [-3.13, -2.13, 40.64], [-9.69, -5.44, 38.73], [-9.05, -3.24, 38.73], [-0.81, -2.11, 36.83], [-3.13, -2.13, 36.83], [-9.69, -5.44, 34.93], [-9.05, -3.24, 34.93], [-0.81, -2.11, 33.03], [-3.13, -2.13, 33.03], [-9.62, -5.57, 30.81], [-8.95, -3.44, 31.33], [-9.38, -2.84, 29.22], [-2.95, -2.64, 29.29], [-9.86, -5.24, 28.3], [-8.88, -3.53, 27.14], [-9.87, -8.67, 47.37], [-8.9, -0.26, 48.45], [-6.42, -4.07, 46.38], [-5.92, -1.52, 46.27], [-9.63, -8.86, 44.82], [-0.07, -0.1, 44.24], [-6.73, -3.22, 42.54], [-6.09, -1.02, 42.54], [-9.69, -8.77, 40.63], [-3.13, -8.79, 40.64], [-6.73, -3.22, 38.73], [-6.09, -1.02, 38.73], [-9.69, -8.77, 36.83], [-3.13, -8.79, 36.83], [-6.73, -3.22, 34.93], [-6.09, -1.02, 34.93], [-9.69, -8.77, 33.03], [-3.13, -8.79, 33.03], [-6.65, -3.37, 30.81], [-5.99, -1.23, 31.34], [-6.42, -0.66, 29.23], [-8.86, -0.4, 29.3], [-6.93, -3.05, 28.31], [-5.91, -1.35, 27.16], [-6.91, -6.45, 47.37], [-8.9, -6.92, 48.45], [-3.46, -1.85, 46.38], [-5.92, -8.18, 46.27], [-6.67, -6.65, 44.82], [-8.95, -6.76, 44.24], [-3.77, -1.01, 42.54], [-6.09, -7.68, 42.54], [-6.73, -6.55, 40.63], [-9.05, -6.57, 40.64], [-3.77, -1.01, 38.73], [-6.09, -7.68, 38.73], [-6.73, -6.55, 36.83], [-9.05, -6.57, 36.83], [-3.77, -1.01, 34.93], [-6.09, -7.68, 34.93], [-6.73, -6.55, 33.03], [-9.05, -6.57, 33.03], [-3.69, -1.14, 30.84], [-6.0, -7.87, 31.32], [-6.44, -7.34, 29.19], [-8.87, -7.04, 29.26], [-3.96, -0.86, 28.34], [-5.88, -8.09, 27.15]], "relaxed_positions_A": [[-8.88, -5.92, 7.57], [-7.4, -4.44, 7.55], [-7.4, -4.44, 9.66], [-8.88, -5.92, 9.68], [-5.92, -2.96, 11.75], [-7.4, -4.44, 11.77], [-7.4, -4.44, 13.85], [-8.88, -2.96, 13.85], [-8.88, -5.92, 15.95], [-7.4, -4.44, 15.95], [-7.4, -4.44, 18.04], [-5.92, -5.92, 18.04], [-8.88, -5.92, 20.14], [-7.4, -4.44, 20.14], [-7.4, -4.44, 22.24], [-8.88, -5.92, 22.24], [-8.88, -5.92, 24.31], [-7.4, -4.44, 24.37], [-8.88, -2.96, 7.57], [-7.4, -1.48, 7.55], [-7.4, -1.48, 9.66], [-8.88, -2.96, 9.68], [-5.92, -0.0, 11.75], [-7.4, -1.48, 11.77], [-7.4, -1.48, 13.85], [-8.88, 0.0, 13.85], [-8.88, -2.96, 15.95], [-7.4, -1.48, 15.95], [-7.4, -1.48, 18.04], [-5.92, -2.96, 18.04], [-8.88, -2.96, 20.14], [-7.4, -1.48, 20.14], [-7.4, -1.48, 22.24], [-8.88, -2.96, 22.24], [-8.88, -2.96, 24.33], [-7.4, -1.48, 24.35], [-5.92, -5.92, 7.57], [-4.44, -4.44, 7.55], [-4.44, -4.44, 9.66], [-5.92, -5.92, 9.68], [-2.96, -2.96, 11.75], [-4.44, -4.44, 11.77], [-4.44, -4.44, 13.85], [-5.92, -2.96, 13.85], [-5.92, -5.92, 15.95], [-4.44, -4.44, 15.95], [-4.44, -4.44, 18.04], [-2.96, -5.92, 18.04], [-5.92, -5.92, 20.14], [-4.44, -4.44, 20.14], [-4.44, -4.44, 22.24], [-5.92, -5.92, 22.24], [-5.92, -5.92, 24.32], [-4.44, -4.43, 24.36], [-5.92, -2.96, 7.57], [-4.44, -1.48, 7.55], [-4.44, -1.48, 9.66], [-5.92, -2.96, 9.68], [-2.96, -0.0, 11.75], [-4.44, -1.48, 11.77], [-4.44, -1.48, 13.85], [-5.92, 0.0, 13.85], [-5.92, -2.96, 15.95], [-4.44, -1.48, 15.95], [-4.44, -1.48, 18.04], [-2.96, -2.96, 18.04], [-5.92, -2.96, 20.14], [-4.44, -1.48, 20.14], [-4.44, -1.48, 22.24], [-5.92, -2.96, 22.23], [-5.92, -2.96, 24.31], [-4.44, -1.48, 24.36], [-5.92, -0.0, 7.57], [-7.4, -7.4, 7.55], [-7.4, -7.4, 9.66], [-5.92, -0.0, 9.68], [-5.92, -5.92, 11.75], [-7.4, -7.4, 11.77], [-7.4, -7.4, 13.85], [-8.88, -5.92, 13.85], [-5.92, 0.0, 15.95], [-7.4, -7.4, 15.95], [-7.4, -7.4, 18.04], [-2.96, 0.0, 18.04], [-8.88, -8.88, 20.14], [-7.4, -7.4, 20.14], [-7.4, -7.4, 22.24], [-5.92, -0.0, 22.24], [-5.92, 0.0, 24.32], [-7.4, -7.4, 24.35], [-2.96, -5.92, 7.57], [-1.48, -4.44, 7.55], [-1.48, -4.44, 9.66], [-2.96, -5.92, 9.68], [-8.88, -2.96, 11.75], [-1.48, -4.44, 11.77], [-1.48, -4.44, 13.85], [-2.96, -2.96, 13.85], [-2.96, -5.92, 15.95], [-1.48, -4.44, 15.95], [-1.48, -4.44, 18.04], [-8.88, -5.92, 18.04], [-2.96, -5.92, 20.14], [-10.36, -4.44, 20.14], [-1.48, -4.44, 22.24], [-2.96, -5.92, 22.24], [-2.96, -5.92, 24.33], [-10.36, -4.44, 24.36], [-2.96, -2.96, 7.57], [-1.48, -1.48, 7.55], [-1.48, -1.48, 9.66], [-2.96, -2.96, 9.68], [-0.0, -0.0, 11.75], [-1.48, -1.48, 11.77], [-1.48, -1.48, 13.85], [-2.96, 0.0, 13.85], [-2.96, -2.96, 15.95], [-1.48, -1.48, 15.95], [-1.48, -1.48, 18.04], [-8.88, -2.96, 18.04], [-2.96, -2.96, 20.14], [-1.48, -1.48, 20.14], [-1.48, -1.48, 22.24], [-2.96, -2.96, 22.24], [-2.96, -2.96, 24.32], [-1.48, -1.48, 24.37], [-2.96, -0.0, 7.57], [-4.44, -7.4, 7.55], [-4.44, -7.4, 9.66], [-2.96, -0.0, 9.68], [-2.96, -5.92, 11.75], [-4.44, -7.4, 11.77], [-4.44, -7.4, 13.85], [-5.92, -5.92, 13.85], [-2.96, 0.0, 15.95], [-4.44, -7.4, 15.95], [-4.44, -7.4, 18.04], [0.0, 0.0, 18.04], [-5.92, -8.88, 20.14], [-4.44, -7.4, 20.14], [-4.44, -7.4, 22.24], [-5.92, -8.88, 22.24], [-5.92, -8.88, 24.32], [-4.44, -7.4, 24.36], [-0.0, -0.0, 7.57], [-10.36, -7.4, 7.55], [-10.36, -7.4, 9.66], [-0.0, -0.0, 9.68], [-8.88, -5.92, 11.75], [-10.36, -7.4, 11.77], [-10.36, -7.4, 13.85], [-2.96, -5.92, 13.85], [0.0, 0.0, 15.95], [-10.36, -7.4, 15.95], [-10.36, -7.4, 18.04], [-8.88, -8.88, 18.04], [-8.88, 0.0, 20.14], [-10.36, -7.4, 20.14], [-10.36, -7.4, 22.24], [-11.84, -8.88, 22.24], [-8.88, -0.0, 24.32], [-10.36, -7.4, 24.37], [-3.95, -4.15, 47.47], [-5.94, -4.62, 48.55], [-3.46, -8.42, 46.48], [-2.96, -5.88, 46.37], [-3.7, -4.34, 44.93], [-5.98, -4.46, 44.34], [-3.77, -7.58, 42.64], [-3.13, -5.38, 42.64], [-3.77, -4.25, 40.74], [-6.09, -4.27, 40.74], [-3.77, -7.58, 38.84], [-3.13, -5.38, 38.84], [-3.77, -4.25, 36.93], [-6.09, -4.27, 36.94], [-3.77, -7.58, 35.03], [-3.13, -5.38, 35.03], [-3.77, -4.25, 33.13], [-6.09, -4.27, 33.13], [-3.68, -7.73, 30.85], [-3.03, -5.6, 31.44], [-3.46, -5.19, 29.29], [-5.91, -4.84, 29.36], [-3.92, -7.58, 28.29], [-2.94, -5.82, 27.24], [-0.99, -1.93, 47.47], [-2.98, -2.4, 48.55], [-9.38, -6.2, 46.48], [-8.88, -3.66, 46.37], [-0.74, -2.12, 44.93], [-3.02, -2.24, 44.34], [-9.68, -5.36, 42.64], [-9.05, -3.16, 42.64], [-0.81, -2.03, 40.74], [-3.13, -2.05, 40.74], [-9.68, -5.36, 38.84], [-9.05, -3.16, 38.84], [-0.81, -2.03, 36.93], [-3.13, -2.05, 36.94], [-9.68, -5.36, 35.03], [-9.05, -3.16, 35.03], [-0.81, -2.03, 33.13], [-3.13, -2.05, 33.13], [-9.6, -5.51, 30.85], [-8.95, -3.39, 31.45], [-9.35, -2.95, 29.31], [-2.94, -2.62, 29.38], [-9.83, -5.33, 28.29], [-8.88, -3.56, 27.24], [-9.87, -8.59, 47.47], [-8.9, -0.18, 48.55], [-6.42, -3.98, 46.48], [-5.92, -1.44, 46.37], [-9.62, -8.78, 44.93], [-0.07, -0.02, 44.34], [-6.73, -3.14, 42.64], [-6.09, -0.94, 42.64], [-9.68, -8.69, 40.74], [-3.13, -8.7, 40.74], [-6.73, -3.14, 38.84], [-6.09, -0.94, 38.84], [-9.68, -8.69, 36.93], [-3.13, -8.7, 36.94], [-6.73, -3.14, 35.03], [-6.09, -0.94, 35.03], [-9.68, -8.69, 33.13], [-3.13, -8.7, 33.13], [-6.64, -3.31, 30.84], [-5.99, -1.18, 31.47], [-6.37, -0.77, 29.33], [-8.86, -0.4, 29.4], [-6.88, -3.11, 28.29], [-5.94, -1.32, 27.25], [-6.91, -6.37, 47.47], [-8.9, -6.84, 48.55], [-3.46, -1.76, 46.48], [-5.92, -8.1, 46.37], [-6.66, -6.56, 44.93], [-8.94, -6.68, 44.34], [-3.77, -0.92, 42.64], [-6.09, -7.59, 42.64], [-6.73, -6.47, 40.74], [-9.05, -6.48, 40.74], [-3.77, -0.92, 38.84], [-6.09, -7.59, 38.84], [-6.73, -6.47, 36.93], [-9.05, -6.48, 36.94], [-3.77, -0.92, 35.03], [-6.09, -7.59, 35.03], [-6.73, -6.47, 33.13], [-9.05, -6.48, 33.13], [-3.68, -1.08, 30.85], [-5.99, -7.83, 31.46], [-6.4, -7.45, 29.32], [-8.86, -7.05, 29.39], [-3.93, -0.92, 28.28], [-5.92, -8.02, 27.24]], "largest_force_eV_per_A": 0.075}, "run_times": ["structure search with the learned potential PET-MAD and D3 (258 atoms): 509 s on 16 vCPUs (AMD EPYC).", "r²SCAN+rVV10 potentials and edges of a bulk crystal in our DFT code, 2 runs (2 atoms): 4 to 6 s each on 16 vCPUs (AMD EPYC, Intel Xeon).", "HSE06 band edges of a bulk crystal in our DFT code, 2 runs (2 atoms): 4 to 5 s each on 16 vCPUs (AMD EPYC).", "r²SCAN+rVV10 relaxation of a slab in our DFT code, 3 runs (96 to 258 atoms): 42 to 1,866 s each on 16 vCPUs (AMD EPYC, Intel Xeon).", "r²SCAN+rVV10 single point of a slab in our DFT code (258 atoms): 402 s on 60 vCPUs (AMD EPYC).", "r²SCAN+rVV10 single point of a slab in our DFT code, 2 runs (96 to 162 atoms): 72 to 126 s each on 16 vCPUs (AMD EPYC)."]}